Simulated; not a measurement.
{"material": "Pnma Ni₂Si(100) on Pmn2₁ Cu₂CdSiSe₄(010)", "family": "metals on semiconductors and insulators", "design": {"substrate": "Cu2CdSiSe4", "film": "Ni2Si", "fit": 1}, "method": "One abrupt interface between two stoichiometric slabs in vacuum, at 0 K, with the film strained to the substrate. Indices are on the axes of each space group's standard setting. Each crystal was relaxed beforehand in r²SCAN+rVV10 in VASP. The learned potential PET-MAD ranked its faces and endings, and with D3 chose the arrangement, and but for magnetic metals and some other magnets set the film's thinning and inner displacements and each slab's far face, which DFT holds as they are. r²SCAN+rVV10 in our DFT code (PAW, 480 eV, dipole correction) relaxed up to 6 Å on each side of the interface, and the same atoms of each slab alone, for up to three pairs of endings. The values are those of the pair with the highest work of separation less the cost of its two cuts, which is the potential's less what the bare slabs gain in DFT. Band edges are those of the unstrained bulk crystals in HSE06, plus any spin–orbit shift from r²SCAN in VASP, lined up by the atoms' potentials in each slab's middle, and followed to the interface along any field there.", "check_against_measurements": {"summary": "The barriers were compared with published measurements on 249 pairs, whatever face was measured and with a pair's two barriers related by its measured gap, and were 0.45 eV off for electrons and 0.53 for holes (root mean square), with the largest misses on wide gaps. Their differences between two substrates under one metal beat predicting none, though for electrons only narrowly without the gaps of over 5 eV, but those between two metals on one substrate didn't: they were 0.44 eV off against 0.38, though 70% of those measured at 0.2 eV or more had the right sign. The works were compared with those of 62 pairs, mostly from liquid drops on ceramics or glass and then raised by 28% (the median by which the solid metals' calculated surface energies exceed their liquids' measured surface tensions), and were 0.76 J/m² too high on average, most of all on nitrides, SiC and diamond, and their differences were worse than predicting none (1.04 against 0.54 J/m²). The dipole is unchecked. Where two metals' barriers were calculated to differ by 0.65 eV or more, the measured difference was typically a third of that, so a ranking of metals is the calculation's, and may not hold in real contacts. The 25 electron barriers that were calculated at 0.6 eV or less, with 1.5 eV or more for holes, were 0.5 eV too low on average. About a fifth of the library was added after this comparison: most of its magnets, ordered alloys and semimetals, every crystal of over 24 atoms, and those with Pr, Nd or a noble gas. Eleven electron barriers with those metals, seven of them Cr's, were then 0.77 eV off, or 0.43 without Cr on BN, which was 2.2 eV too low. Three more were stopped unfinished.", "properties": {"electron barrier": {"bar": "missed, with an error in a change of substrate of 0.63 eV, against a bar of 0.40 and 1.31 for predicting no change", "least_change_taken_as_resolved": "0.65 eV"}, "hole barrier": {"bar": "missed, with an error in a change of substrate of 0.80 eV, against a bar of 0.40 and 1.71 for predicting no change", "least_change_taken_as_resolved": "0.8 eV"}}, "failed": {"a barrier's change between two metals on one substrate": "an error of 0.44 eV, against a bar of 0.40 and 0.38 for predicting no change", "work of separation": "an error in a change of 1.04 J/m², against a bar of 0.45 and 0.54 for predicting no change"}}, "known_limit": "Against measurements of liquid metals on crystals with a gap, this method's works of separation did worse than predicting no change. They are those of ideal, clean faces, and can be many times the measured ones, above all on diamond, SiC and nitrides.", "warnings": ["Nothing tests how far the two crystals would react in time, or whether this interface could be grown. Other faces, endings or oxygen contents can give very different values."], "substrate": {"formula": "Cu2CdSiSe4", "space_group": "Pmn2_1", "lattice_lengths_A": [7.989, 6.775, 6.556], "face": "(010)", "cells_in_the_ending": 1, "outer_planes_before_relaxing": "Cu₂Se₂, SiSe at 1.0 Å, CdSe at 1.3 Å", "on_the_relaxed_bare_face": "each element's outermost atom lies at a depth of 0.0 Å for Se, 0.8 Å for Cu, 1.2 Å for Si and 1.3 Å for Cd", "hse06_gap_eV": 1.57, "r2scan_rvv10_gap_without_spin_orbit_coupling_eV": 0.8, "spin_orbit_coupling_included": true, "bare_ionisation_energy_eV": 5.58, "bare_electron_affinity_eV": 4.01}, "film": {"formula": "Ni2Si", "space_group": "Pnma", "lattice_lengths_A": [4.913, 3.698, 6.996], "face": "(100)", "cells_in_the_ending": 1, "outer_planes_before_relaxing": "Ni, Ni at 0.4 Å, NiSi at 1.1 Å, NiSi at 1.7 Å", "on_the_relaxed_bare_face": "each element's outermost atom lies at a depth of 0.0 Å for Ni and 0.6 Å for Si", "note": "The lattice lengths are the unstrained crystal's, and the bare levels the strained film's.", "bare_work_function_eV": 4.58}, "fit": "4 cells of Ni₂Si(100) on 2 of Cu₂CdSiSe₄(010), with [011] along [100], in 104.8 Å² and 248 atoms; the film is strained by +4.6% and −3.2% in the plane and −0.3% along its normal", "values": {"electron_barrier_eV": 0.7, "hole_barrier_eV": 0.88, "work_of_separation_J_per_m2": 1.66, "shortest_distance_across_A": 2.25, "interface_dipole_eV": -0.12}, "standard_errors": {}, "definitions": {"electron_barrier_eV": "The substrate's conduction edge less the Fermi level.", "hole_barrier_eV": "The Fermi level less the substrate's valence edge.", "work_of_separation_J_per_m2": "The energy to part the interface into two relaxed slabs, with the film still strained.", "shortest_distance_across_A": "The shortest distance between an atom of the substrate and one of the film.", "interface_dipole_eV": "How far joining raises the film's levels against the substrate's, from where a common vacuum level puts them."}, "search": ["the learned potential PET-MAD, with D3's dispersion, relaxed 48 placings of 3 pairs of endings, and has a work of separation of 1.79 J/m² for this one", "Cu₂CdSiSe₄ ends, before relaxing and in one cell of its face, in Cu₂Se₂, SiSe at 1.0 Å, CdSe at 1.3 Å", "Ni₂Si ends, before relaxing and in one cell of its face, in Ni, Ni at 0.4 Å, NiSi at 1.1 Å, NiSi at 1.7 Å"], "other_endings": ["in the same DFT with Ni₂Si ending in Ni, NiSi at 0.7 Å, NiSi at 1.3 Å, Ni at 2.0 Å, which ranks 0.36 J/m² behind: electron barrier 0.50 eV, hole barrier 1.07 eV, dipole +0.23 eV and work of separation 1.27 J/m², with a bare work function of 4.75 eV for Ni₂Si and Ni–Se nearest across (its joined cell's furthest atom, of Se, moved 0.73 Å)", "in the same DFT with Ni₂Si ending in NiSi, NiSi at 0.7 Å, Ni at 1.4 Å, Ni at 1.8 Å, which ranks 0.41 J/m² behind: electron barrier 0.63 eV, hole barrier 0.94 eV, dipole −0.07 eV and work of separation 1.27 J/m², with a bare work function of 4.57 eV for Ni₂Si and Ni–Se nearest across (its joined cell's furthest atom, of Cu, moved 1.08 Å)"], "bonding": "shortest distance across 2.25 Å (Ni–Se, the film's atom first); contacts within 1.17 times their covalent radii and 0.7 Å of both atoms' shortest: Ni–Se 6.7 per nm² at 2.25–2.70 Å, Ni–Cu 15.3 per nm² at 2.44–2.90 Å, Si–Cu 2.9 per nm² at 2.66–2.76 Å, Ni–Cd 3.8 per nm² at 2.67–3.00 Å", "structure": {"cell_A": [[0.0, 7.989, 0.0], [-13.113, 0.0, 0.0], [0.0, 0.0, 51.2]], "symbols": "Se Se Cu Cu Se Si Cd Se Se Cd Si Se Cu Cu Se Se Se Se Cu Cu Se Si Cd Se Se Cd Si Se Cu Cu Se Se Se Se Cu Cu Se Si Cd Se Se Cd Si Se Cu Cu Se Se Se Se Cu Cu Se Si Cd Se Se Cd Si Se Cu Cu Se Se Se Se Cu Cu Se Si Cd Se Se Cd Si Se Cu Cu Se Se Se Se Cu Cu Se Si Cd Se Se Cd Si Se Cu Cu Se Se Se Se Cu Cu Se Si Cd Se Se Cd Si Se Cu Cu Se Se Se Se Cu Cu Se Si Cd Se Se Cd Si Se Cu Cu Se Se Ni Si Si Ni Ni Ni Ni Si Si Ni Ni Ni Ni Si Si Ni Ni Ni Ni Si Si Ni Ni Ni Ni Si Si Ni Ni Ni Ni Si Si Ni Ni Ni Ni Si Si Ni Ni Ni Ni Si Si Ni Ni Ni Ni Si Si Ni Ni Ni Ni Si Si Ni Ni Ni Ni Si Si Ni Ni Ni Ni Si Si Ni Ni Ni Ni Si Si Ni Ni Ni Ni Si Si Ni Ni Ni Ni Si Si Ni Ni Ni Ni Si Si Ni Ni Ni Ni Si Si Ni Ni Ni Ni Si Si Ni Ni Ni Ni Si Si Ni Ni Ni Ni Si Si Ni Ni Ni", "substrate_atoms": 128, "positions_from_the_learned_potential_A": [[-0.84, 2.19, 6.82], [-0.84, 5.81, 6.82], [-3.0, 2.04, 7.65], [-3.0, 5.95, 7.66], [-4.31, 3.99, 7.65], [-0.06, 4.0, 7.97], [-0.14, 0.01, 8.16], [-4.0, 7.99, 8.26], [-0.65, 4.0, 10.21], [-3.31, 3.99, 10.15], [-3.32, 0.0, 10.44], [-1.04, 0.0, 10.64], [-6.56, 2.01, 11.39], [-6.56, 5.98, 11.39], [-4.17, 1.82, 11.52], [-4.17, 6.17, 11.52], [-0.89, 2.17, 13.64], [-0.89, 5.81, 13.64], [-3.28, 1.99, 13.77], [-3.28, 6.0, 13.77], [-4.32, 3.99, 14.56], [-0.05, 3.99, 14.77], [-0.02, 0.0, 14.94], [-3.93, 0.0, 14.96], [-0.65, 3.99, 16.98], [-3.3, 3.99, 17.0], [-3.33, 0.0, 17.17], [-1.04, 0.0, 17.37], [-6.56, 2.01, 18.17], [-6.56, 5.98, 18.17], [-4.17, 1.82, 18.29], [-4.17, 6.17, 18.29], [-0.89, 2.17, 20.42], [-0.89, 5.81, 20.42], [-3.28, 1.99, 20.55], [-3.28, 6.0, 20.55], [-4.32, 3.99, 21.34], [-0.05, 3.99, 21.54], [-0.02, 0.0, 21.71], [-3.93, 0.0, 21.73], [-0.65, 3.99, 23.75], [-3.3, 3.99, 23.78], [-3.33, 0.0, 23.95], [-1.04, 0.0, 24.15], [-6.56, 2.01, 24.94], [-6.56, 5.98, 24.94], [-4.17, 1.82, 25.07], [-4.17, 6.17, 25.07], [-0.89, 2.17, 27.19], [-0.89, 5.81, 27.19], [-3.27, 2.14, 27.26], [-3.28, 5.88, 27.28], [-4.29, 4.0, 28.28], [-0.09, 4.0, 28.34], [-0.04, 7.99, 28.52], [-3.83, 0.03, 28.22], [-0.83, 4.05, 30.62], [-3.28, 4.04, 31.71], [-3.5, 0.01, 30.46], [-1.27, 7.97, 30.99], [-6.91, 2.06, 32.17], [-7.07, 5.9, 32.0], [-4.63, 1.83, 31.15], [-4.71, 6.18, 31.02], [-7.4, 2.19, 6.82], [-7.39, 5.81, 6.82], [-9.56, 2.04, 7.65], [-9.56, 5.95, 7.66], [-10.87, 3.99, 7.65], [-6.61, 4.0, 7.97], [-6.7, 0.01, 8.16], [-10.55, 7.99, 8.26], [-7.2, 4.0, 10.21], [-9.87, 3.99, 10.15], [-9.88, 0.0, 10.44], [-7.6, 0.0, 10.64], [-13.11, 2.01, 11.39], [-13.11, 5.98, 11.39], [-10.73, 1.82, 11.52], [-10.73, 6.17, 11.52], [-7.45, 2.17, 13.64], [-7.45, 5.81, 13.64], [-9.83, 1.99, 13.77], [-9.83, 6.0, 13.77], [-10.87, 3.99, 14.56], [-6.61, 3.99, 14.77], [-6.58, 0.0, 14.94], [-10.49, 0.0, 14.96], [-7.21, 3.99, 16.98], [-9.86, 3.99, 17.0], [-9.89, 0.0, 17.17], [-7.59, 0.0, 17.37], [-13.11, 2.01, 18.17], [-13.11, 5.98, 18.17], [-10.73, 1.82, 18.29], [-10.73, 6.17, 18.29], [-7.45, 2.17, 20.42], [-7.45, 5.81, 20.42], [-9.83, 1.99, 20.55], [-9.83, 6.0, 20.55], [-10.87, 3.99, 21.34], [-6.61, 3.99, 21.54], [-6.58, 0.0, 21.71], [-10.49, 0.0, 21.73], [-7.21, 3.99, 23.75], [-9.86, 3.99, 23.78], [-9.89, 0.0, 23.95], [-7.59, 0.0, 24.15], [-13.11, 2.01, 24.94], [-13.11, 5.98, 24.94], [-10.73, 1.82, 25.07], [-10.73, 6.17, 25.07], [-7.45, 2.17, 27.19], [-7.45, 5.81, 27.19], [-9.8, 1.99, 27.28], [-9.79, 5.93, 27.28], [-10.95, 3.97, 27.93], [-6.54, 3.99, 28.31], [-6.48, 7.99, 28.43], [-10.5, 7.95, 28.27], [-7.32, 3.95, 30.62], [-9.86, 3.99, 30.32], [-10.04, 0.0, 30.48], [-7.8, 0.03, 30.89], [-0.46, 2.05, 31.98], [-0.29, 6.0, 32.15], [-11.18, 1.84, 31.11], [-11.08, 6.13, 31.26], [-6.61, 1.87, 44.38], [-5.55, 3.88, 44.27], [-5.53, 7.88, 43.95], [-6.62, 5.88, 43.82], [-7.71, 3.82, 43.21], [-4.32, 6.08, 42.91], [-5.43, 4.04, 42.0], [-6.5, 2.03, 42.08], [-6.49, 6.05, 41.54], [-5.42, 0.06, 41.5], [-7.6, 4.14, 40.72], [-4.48, 5.71, 40.4], [-6.65, 1.82, 39.75], [-5.58, 3.81, 39.58], [-5.58, 7.81, 39.18], [-6.64, 5.82, 39.01], [-7.8, 3.7, 38.31], [-4.28, 6.21, 38.01], [-5.44, 4.1, 37.32], [-6.51, 2.11, 37.06], [-6.51, 6.12, 36.76], [-5.43, 0.11, 36.51], [-7.57, 4.21, 35.92], [-4.48, 5.84, 35.64], [-6.69, 1.95, 34.77], [-5.59, 3.96, 34.36], [-5.57, 7.97, 34.14], [-6.64, 5.98, 34.45], [-7.77, 3.96, 33.49], [-4.46, 6.05, 33.3], [-9.88, 3.87, 44.38], [-8.83, 5.87, 44.27], [-8.81, 1.88, 43.95], [-9.9, 7.88, 43.82], [-10.98, 5.82, 43.21], [-7.6, 0.09, 42.91], [-8.71, 6.04, 42.0], [-9.78, 4.03, 42.08], [-9.77, 0.05, 41.54], [-8.7, 2.06, 41.5], [-10.88, 6.13, 40.72], [-7.76, 7.71, 40.4], [-9.93, 3.82, 39.75], [-8.86, 5.81, 39.58], [-8.86, 1.82, 39.18], [-9.92, 7.81, 39.01], [-11.08, 5.7, 38.3], [-7.56, 0.23, 38.0], [-8.71, 6.09, 37.32], [-9.78, 4.09, 37.08], [-9.78, 0.12, 36.76], [-8.71, 2.09, 36.45], [-10.85, 6.2, 35.9], [-7.76, 7.82, 35.63], [-9.91, 3.97, 34.78], [-8.86, 5.98, 34.18], [-8.84, 2.0, 34.01], [-9.91, 0.03, 34.46], [-11.07, 5.99, 33.54], [-7.72, 7.98, 33.26], [-0.05, 5.86, 44.38], [-12.11, 7.87, 44.27], [-12.09, 3.88, 43.95], [-0.07, 1.89, 43.82], [-1.15, 7.82, 43.21], [-10.88, 2.08, 42.91], [-11.99, 0.05, 42.0], [-13.06, 6.03, 42.08], [-13.05, 2.05, 41.54], [-11.98, 4.05, 41.5], [-1.05, 0.14, 40.72], [-11.03, 1.72, 40.4], [-0.1, 5.82, 39.75], [-12.14, 7.81, 39.58], [-12.14, 3.81, 39.18], [-0.09, 1.82, 39.01], [-1.24, 7.7, 38.29], [-10.83, 2.22, 38.01], [-11.99, 0.1, 37.31], [-13.06, 6.09, 37.08], [-13.08, 2.11, 36.77], [-11.99, 4.09, 36.51], [-1.02, 0.21, 35.87], [-11.05, 1.87, 35.67], [-0.12, 5.94, 34.79], [-12.14, 7.97, 34.4], [-12.09, 3.99, 34.12], [-0.1, 2.02, 34.46], [-1.2, 7.97, 33.43], [-11.02, 2.02, 33.35], [-3.33, 7.86, 44.38], [-2.28, 1.88, 44.27], [-2.25, 5.88, 43.95], [-3.35, 3.89, 43.82], [-4.43, 1.82, 43.21], [-1.04, 4.08, 42.91], [-2.16, 2.04, 42.0], [-3.23, 0.04, 42.08], [-3.21, 4.05, 41.54], [-2.14, 6.05, 41.5], [-4.33, 2.14, 40.72], [-1.2, 3.72, 40.4], [-3.37, 7.82, 39.75], [-2.31, 1.82, 39.58], [-2.31, 5.81, 39.18], [-3.37, 3.82, 39.01], [-4.53, 1.72, 38.29], [-1.0, 4.21, 38.02], [-2.17, 2.09, 37.32], [-3.22, 0.09, 37.08], [-3.24, 4.11, 36.75], [-2.15, 6.09, 36.49], [-4.3, 2.22, 35.86], [-1.23, 3.83, 35.67], [-3.37, 7.96, 34.78], [-2.31, 1.97, 34.22], [-2.28, 6.01, 34.07], [-3.35, 4.0, 34.39], [-4.53, 1.93, 33.47], [-1.12, 4.03, 33.32]], "relaxed_positions_A": [[-0.84, 2.19, 6.82], [-0.84, 5.81, 6.82], [-3.0, 2.04, 7.65], [-3.0, 5.95, 7.66], [-4.31, 3.99, 7.65], [-0.06, 4.0, 7.97], [-0.14, 0.01, 8.16], [-4.0, 7.99, 8.26], [-0.65, 4.0, 10.21], [-3.31, 3.99, 10.15], [-3.32, 0.0, 10.44], [-1.04, 0.0, 10.64], [-6.56, 2.01, 11.39], [-6.56, 5.98, 11.39], [-4.17, 1.82, 11.52], [-4.17, 6.17, 11.52], [-0.89, 2.17, 13.64], [-0.89, 5.81, 13.64], [-3.28, 1.99, 13.77], [-3.28, 6.0, 13.77], [-4.32, 3.99, 14.56], [-0.05, 3.99, 14.77], [-0.02, 0.0, 14.94], [-3.93, 0.0, 14.96], [-0.65, 3.99, 16.98], [-3.3, 3.99, 17.0], [-3.33, 0.0, 17.17], [-1.04, 0.0, 17.37], [-6.56, 2.01, 18.17], [-6.56, 5.98, 18.17], [-4.17, 1.82, 18.29], [-4.17, 6.17, 18.29], [-0.89, 2.17, 20.42], [-0.89, 5.81, 20.42], [-3.28, 1.99, 20.55], [-3.28, 6.0, 20.55], [-4.32, 3.99, 21.34], [-0.05, 3.99, 21.54], [-0.02, 0.0, 21.71], [-3.93, 0.0, 21.73], [-0.65, 3.99, 23.75], [-3.3, 3.99, 23.78], [-3.33, 0.0, 23.95], [-1.04, 0.0, 24.15], [-6.56, 2.01, 24.94], [-6.56, 5.98, 24.94], [-4.17, 1.82, 25.07], [-4.17, 6.17, 25.07], [-0.89, 2.17, 27.19], [-0.89, 5.81, 27.19], [-3.27, 2.14, 27.27], [-3.28, 5.88, 27.28], [-4.27, 4.0, 28.28], [-0.09, 4.0, 28.36], [-0.05, 7.99, 28.52], [-3.84, 0.02, 28.21], [-0.81, 4.04, 30.65], [-3.27, 4.03, 31.74], [-3.49, -0.01, 30.45], [-1.25, 7.95, 31.0], [-6.88, 2.07, 32.22], [-7.08, 5.89, 32.06], [-4.6, 1.83, 31.15], [-4.7, 6.16, 31.03], [-7.4, 2.19, 6.82], [-7.39, 5.81, 6.82], [-9.56, 2.04, 7.65], [-9.56, 5.95, 7.66], [-10.87, 3.99, 7.65], [-6.61, 4.0, 7.97], [-6.7, 0.01, 8.16], [-10.55, 7.99, 8.26], [-7.2, 4.0, 10.21], [-9.87, 3.99, 10.15], [-9.88, 0.0, 10.44], [-7.6, 0.0, 10.64], [-13.11, 2.01, 11.39], [-13.11, 5.98, 11.39], [-10.73, 1.82, 11.52], [-10.73, 6.17, 11.52], [-7.45, 2.17, 13.64], [-7.45, 5.81, 13.64], [-9.83, 1.99, 13.77], [-9.83, 6.0, 13.77], [-10.87, 3.99, 14.56], [-6.61, 3.99, 14.77], [-6.58, 0.0, 14.94], [-10.49, 0.0, 14.96], [-7.21, 3.99, 16.98], [-9.86, 3.99, 17.0], [-9.89, 0.0, 17.17], [-7.59, 0.0, 17.37], [-13.11, 2.01, 18.17], [-13.11, 5.98, 18.17], [-10.73, 1.82, 18.29], [-10.73, 6.17, 18.29], [-7.45, 2.17, 20.42], [-7.45, 5.81, 20.42], [-9.83, 1.99, 20.55], [-9.83, 6.0, 20.55], [-10.87, 3.99, 21.34], [-6.61, 3.99, 21.54], [-6.58, 0.0, 21.71], [-10.49, 0.0, 21.73], [-7.21, 3.99, 23.75], [-9.86, 3.99, 23.78], [-9.89, 0.0, 23.95], [-7.59, 0.0, 24.15], [-13.11, 2.01, 24.94], [-13.11, 5.98, 24.94], [-10.73, 1.82, 25.07], [-10.73, 6.17, 25.07], [-7.45, 2.17, 27.19], [-7.45, 5.81, 27.19], [-9.8, 1.99, 27.29], [-9.8, 5.94, 27.27], [-10.94, 3.98, 27.91], [-6.52, 3.99, 28.31], [-6.48, 7.99, 28.44], [-10.51, 7.95, 28.26], [-7.32, 3.94, 30.64], [-9.85, 4.0, 30.3], [-10.03, 0.01, 30.48], [-7.78, 0.02, 30.9], [-0.44, 2.02, 32.04], [-0.25, 6.0, 32.22], [-11.17, 1.86, 31.11], [-11.07, 6.13, 31.26], [-6.63, 1.88, 44.45], [-5.58, 3.89, 44.34], [-5.55, 7.89, 44.02], [-6.65, 5.89, 43.89], [-7.73, 3.83, 43.27], [-4.34, 6.09, 42.98], [-5.46, 4.05, 42.07], [-6.53, 2.04, 42.15], [-6.52, 6.06, 41.61], [-5.44, 0.07, 41.57], [-7.63, 4.15, 40.79], [-4.5, 5.72, 40.47], [-6.67, 1.83, 39.82], [-5.61, 3.82, 39.65], [-5.61, 7.82, 39.25], [-6.67, 5.83, 39.08], [-7.85, 3.67, 38.34], [-4.26, 6.29, 38.03], [-5.44, 4.11, 37.42], [-6.5, 2.15, 37.02], [-6.51, 6.13, 36.81], [-5.44, 0.12, 36.49], [-7.53, 4.24, 35.96], [-4.51, 5.8, 35.67], [-6.69, 1.93, 34.77], [-5.59, 3.94, 34.36], [-5.56, 7.97, 34.14], [-6.64, 5.98, 34.47], [-7.76, 3.96, 33.53], [-4.47, 6.04, 33.31], [-9.91, 3.88, 44.45], [-8.85, 5.88, 44.34], [-8.83, 1.89, 44.02], [-9.92, 7.89, 43.89], [-11.01, 5.83, 43.27], [-7.62, 0.1, 42.98], [-8.74, 6.05, 42.07], [-9.8, 4.04, 42.15], [-9.79, 0.06, 41.61], [-8.72, 2.06, 41.57], [-10.9, 6.14, 40.79], [-7.78, 7.72, 40.47], [-9.95, 3.83, 39.82], [-8.88, 5.82, 39.65], [-8.88, 1.82, 39.25], [-9.94, 7.82, 39.08], [-11.12, 5.67, 38.34], [-7.55, 0.31, 38.02], [-8.72, 6.11, 37.42], [-9.77, 4.14, 37.02], [-9.79, 0.13, 36.81], [-8.72, 2.1, 36.44], [-10.83, 6.24, 35.93], [-7.78, 7.78, 35.65], [-9.92, 3.95, 34.77], [-8.86, 5.97, 34.17], [-8.85, 1.99, 34.01], [-9.9, 0.03, 34.48], [-11.07, 5.98, 33.54], [-7.72, 7.99, 33.28], [-0.07, 5.87, 44.45], [-12.13, 7.88, 44.34], [-12.11, 3.89, 44.02], [-0.09, 1.9, 43.89], [-1.17, 7.82, 43.27], [-10.9, 2.09, 42.98], [-12.01, 0.06, 42.07], [-13.08, 6.04, 42.15], [-13.07, 2.06, 41.61], [-12.0, 4.06, 41.57], [-1.07, 0.15, 40.79], [-11.06, 1.73, 40.47], [-0.12, 5.83, 39.82], [-12.16, 7.82, 39.65], [-12.16, 3.82, 39.25], [-0.11, 1.83, 39.08], [-1.29, 7.67, 38.33], [-10.82, 2.3, 38.03], [-11.99, 0.12, 37.42], [-13.05, 6.14, 37.05], [-13.08, 2.12, 36.82], [-12.0, 4.1, 36.48], [-0.99, 0.24, 35.9], [-11.08, 1.82, 35.69], [-0.12, 5.91, 34.8], [-12.15, 7.95, 34.4], [-12.09, 3.98, 34.11], [-0.09, 2.02, 34.48], [-1.2, 7.97, 33.45], [-11.03, 2.0, 33.36], [-3.35, 7.87, 44.45], [-2.3, 1.89, 44.34], [-2.28, 5.89, 44.02], [-3.37, 3.89, 43.89], [-4.45, 1.83, 43.27], [-1.07, 4.09, 42.98], [-2.18, 2.05, 42.07], [-3.25, 0.04, 42.15], [-3.24, 4.06, 41.61], [-2.17, 6.06, 41.57], [-4.35, 2.15, 40.79], [-1.22, 3.72, 40.47], [-3.4, 7.82, 39.82], [-2.33, 1.82, 39.65], [-2.33, 5.82, 39.25], [-3.39, 3.83, 39.08], [-4.57, 1.69, 38.32], [-0.99, 4.29, 38.04], [-2.17, 2.11, 37.42], [-3.22, 0.14, 37.03], [-3.25, 4.12, 36.8], [-2.16, 6.09, 36.47], [-4.28, 2.25, 35.88], [-1.26, 3.78, 35.69], [-3.37, 7.94, 34.77], [-2.31, 1.97, 34.22], [-2.28, 6.0, 34.08], [-3.36, 4.01, 34.4], [-4.53, 1.93, 33.47], [-1.12, 4.02, 33.33]], "largest_force_eV_per_A": 0.015}, "run_times": ["structure search with the learned potential PET-MAD and D3 (248 atoms): 564 s on 16 vCPUs (Intel Xeon).", "r²SCAN+rVV10 potentials and edges of a bulk crystal in our DFT code (16 atoms): 9 s on 16 vCPUs (AMD EPYC).", "HSE06 band edges of a bulk crystal in our DFT code (16 atoms): 16 s on 16 vCPUs (AMD EPYC).", "r²SCAN+rVV10 relaxation of a slab in our DFT code, 7 runs (120 to 248 atoms): 157 to 1,878 s each on 16 vCPUs (AMD EPYC).", "r²SCAN+rVV10 single point of a slab in our DFT code, 3 runs (248 atoms): 600 to 1,232 s each on 60 vCPUs (AMD EPYC, Intel Xeon).", "r²SCAN+rVV10 single point of a slab in our DFT code, 4 runs (120 to 128 atoms): 207 to 610 s each on 16 vCPUs (AMD EPYC)."]}